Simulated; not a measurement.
{"material": "Pm-3m HfRu(110) on P2/c MgWO₄(010)", "family": "metals on semiconductors and insulators", "design": {"substrate": "MgWO4", "film": "HfRu", "fit": 1}, "method": "One abrupt interface between two stoichiometric slabs in vacuum, at 0 K, with the film strained to the substrate. Indices are on the axes of each space group's standard setting. Each crystal was relaxed beforehand in r²SCAN+rVV10 in VASP. The learned potential PET-MAD ranked its faces and endings, and with D3 chose the arrangement, and but for magnetic metals and some other magnets set the film's thinning and inner displacements and each slab's far face, which DFT holds as they are. r²SCAN+rVV10 in our DFT code (PAW, 480 eV, dipole correction) relaxed up to 6 Å on each side of the interface, and the same atoms of each slab alone, for up to three pairs of endings. The values are those of the pair with the highest work of separation less the cost of its two cuts, which is the potential's less what the bare slabs gain in DFT. Band edges are those of the unstrained bulk crystals in HSE06, plus any spin–orbit shift from r²SCAN in VASP, lined up by the atoms' potentials in each slab's middle, and followed to the interface along any field there.", "check_against_measurements": {"summary": "The barriers were compared with published measurements on 249 pairs, whatever face was measured and with a pair's two barriers related by its measured gap, and were 0.45 eV off for electrons and 0.53 for holes (root mean square), with the largest misses on wide gaps. Their differences between two substrates under one metal beat predicting none, though for electrons only narrowly without the gaps of over 5 eV, but those between two metals on one substrate didn't: they were 0.44 eV off against 0.38, though 70% of those measured at 0.2 eV or more had the right sign. The works were compared with those of 62 pairs, mostly from liquid drops on ceramics or glass and then raised by 28% (the median by which the solid metals' calculated surface energies exceed their liquids' measured surface tensions), and were 0.76 J/m² too high on average, most of all on nitrides, SiC and diamond, and their differences were worse than predicting none (1.04 against 0.54 J/m²). The dipole is unchecked. Where two metals' barriers were calculated to differ by 0.65 eV or more, the measured difference was typically a third of that, so a ranking of metals is the calculation's, and may not hold in real contacts. The 25 electron barriers that were calculated at 0.6 eV or less, with 1.5 eV or more for holes, were 0.5 eV too low on average. About a fifth of the library was added after this comparison: most of its magnets, ordered alloys and semimetals, every crystal of over 24 atoms, and those with Pr, Nd or a noble gas. Eleven electron barriers with those metals, seven of them Cr's, were then 0.77 eV off, or 0.43 without Cr on BN, which was 2.2 eV too low. Three more were stopped unfinished.", "properties": {"electron barrier": {"bar": "missed, with an error in a change of substrate of 0.63 eV, against a bar of 0.40 and 1.31 for predicting no change", "least_change_taken_as_resolved": "0.65 eV"}, "hole barrier": {"bar": "missed, with an error in a change of substrate of 0.80 eV, against a bar of 0.40 and 1.71 for predicting no change", "least_change_taken_as_resolved": "0.8 eV"}}, "failed": {"a barrier's change between two metals on one substrate": "an error of 0.44 eV, against a bar of 0.40 and 0.38 for predicting no change", "work of separation": "an error in a change of 1.04 J/m², against a bar of 0.45 and 0.54 for predicting no change"}}, "known_limit": "Against measurements of liquid metals on crystals with a gap, this method's works of separation did worse than predicting no change. They are those of ideal, clean faces, and can be many times the measured ones, above all on diamond, SiC and nitrides.", "warnings": ["Nothing tests how far the two crystals would react in time, or whether this interface could be grown. Other faces, endings or oxygen contents can give very different values."], "substrate": {"formula": "MgWO4", "space_group": "P2/c", "lattice_lengths_A": [4.658, 5.651, 4.908], "face": "(010)", "cells_in_the_ending": 1, "outer_planes_before_relaxing": "MgO₂, W at 1.1 Å, O₂ at 1.5 Å, O₂ at 2.7 Å", "on_the_relaxed_bare_face": "each element's outermost atom lies at a depth of 0.0 Å for O, 0.5 Å for Mg and 1.1 Å for W", "hse06_gap_eV": 4.81, "r2scan_rvv10_gap_without_spin_orbit_coupling_eV": 3.78, "spin_orbit_coupling_included": true, "bare_ionisation_energy_eV": 7.97, "bare_electron_affinity_eV": 3.15}, "film": {"formula": "HfRu", "space_group": "Pm-3m", "lattice_lengths_A": [3.219, 3.219, 3.219], "face": "(110)", "cells_in_the_ending": 1, "outer_planes_before_relaxing": "HfRu, HfRu at 2.3 Å", "on_the_relaxed_bare_face": "each element's outermost atom lies at a depth of 0.0 Å for Hf and 0.1 Å for Ru", "note": "The lattice lengths are the unstrained crystal's, and the bare levels the strained film's.", "bare_work_function_eV": 4.42}, "fit": "3 cells of HfRu(110) on 2 of MgWO₄(010), with [1-10] along [100], in 45.7 Å² and 132 atoms; the film is strained by +2.5% and +1.5% in the plane and −1.6% along its normal", "values": {"electron_barrier_eV": 0.49, "hole_barrier_eV": 4.32, "work_of_separation_J_per_m2": 1.4, "shortest_distance_across_A": 2.16, "interface_dipole_eV": 0.77}, "standard_errors": {}, "definitions": {"electron_barrier_eV": "The substrate's conduction edge less the Fermi level.", "hole_barrier_eV": "The Fermi level less the substrate's valence edge.", "work_of_separation_J_per_m2": "The energy to part the interface into two relaxed slabs, with the film still strained.", "shortest_distance_across_A": "The shortest distance between an atom of the substrate and one of the film.", "interface_dipole_eV": "How far joining raises the film's levels against the substrate's, from where a common vacuum level puts them."}, "search": ["the learned potential PET-MAD, with D3's dispersion, relaxed 32 placings, and has a work of separation of 1.80 J/m² for this one", "MgWO₄ ends, before relaxing and in one cell of its face, in MgO₂, W at 1.1 Å, O₂ at 1.5 Å, O₂ at 2.7 Å", "HfRu ends, before relaxing and in one cell of its face, in HfRu, HfRu at 2.3 Å"], "other_endings": [], "bonding": "shortest distance across 2.16 Å (Hf–O, the film's atom first); contacts within 1.17 times their covalent radii and 0.7 Å of both atoms' shortest: Hf–O 13.1 per nm² at 2.16–2.32 Å, Ru–O 8.7 per nm² at 2.23–2.38 Å, Ru–Mg 4.4 per nm² at 2.71 Å, Hf–W 2.2 per nm² at 2.78 Å", "structure": {"cell_A": [[4.658, 0.0, 0.0], [0.075, 9.815, 0.0], [0.0, 0.0, 48.0]], "symbols": "O O Mg W O O O O W Mg O O O O Mg W O O O O W Mg O O O O Mg W O O O O W Mg O O O O Mg W O O O O W Mg O O O O Mg W O O O O W Mg O O O O Mg W O O O O W Mg O O O O Mg W O O O O W Mg O O O O Mg W O O O O W Mg O O Hf Ru Hf Ru Hf Ru Hf Ru Hf Ru Hf Ru Hf Ru Hf Ru Hf Ru Hf Ru Hf Ru Hf Ru Hf Ru Hf Ru Hf Ru Hf Ru Hf Ru Hf Ru", "substrate_atoms": 96, "positions_from_the_learned_potential_A": [[1.24, 4.58, 6.8], [3.47, 2.8, 6.81], [4.66, 1.23, 7.35], [2.35, 3.69, 7.87], [1.31, 2.19, 8.39], [3.35, 0.27, 8.39], [3.37, 2.74, 9.57], [1.34, 4.63, 9.57], [2.34, 1.23, 10.04], [4.69, 3.68, 10.83], [3.53, 0.48, 11.14], [1.15, 1.98, 11.14], [1.16, 4.43, 12.5], [3.55, 2.94, 12.5], [0.01, 1.23, 12.78], [2.36, 3.68, 13.61], [1.33, 2.14, 14.04], [3.35, 0.32, 14.04], [3.36, 2.77, 15.25], [1.35, 4.59, 15.25], [2.34, 1.23, 15.67], [4.69, 3.68, 16.51], [3.53, 0.48, 16.78], [1.14, 1.97, 16.78], [1.16, 4.43, 18.15], [3.55, 2.94, 18.15], [0.01, 1.23, 18.43], [2.36, 3.68, 19.26], [1.33, 2.14, 19.69], [3.35, 0.32, 19.69], [3.36, 2.77, 20.9], [1.35, 4.59, 20.9], [2.34, 1.23, 21.32], [4.69, 3.68, 22.16], [3.53, 0.48, 22.43], [1.14, 1.97, 22.43], [1.19, 4.47, 23.79], [3.56, 2.95, 23.81], [0.01, 1.23, 24.02], [2.38, 3.75, 24.89], [1.32, 2.19, 25.34], [3.36, 0.26, 25.33], [3.44, 2.7, 26.46], [1.38, 4.6, 26.53], [2.35, 1.23, 26.8], [0.08, 3.63, 27.58], [3.37, 0.35, 28.16], [1.33, 2.09, 28.18], [1.27, 9.49, 6.8], [3.5, 7.7, 6.81], [4.7, 6.14, 7.35], [2.39, 8.59, 7.87], [1.35, 7.1, 8.39], [3.39, 5.18, 8.39], [3.41, 7.65, 9.57], [1.37, 9.54, 9.57], [2.38, 6.14, 10.04], [4.72, 8.59, 10.83], [3.56, 5.38, 11.14], [1.18, 6.89, 11.14], [1.2, 9.33, 12.5], [3.59, 7.84, 12.5], [0.05, 6.13, 12.78], [2.39, 8.59, 13.61], [1.37, 7.04, 14.04], [3.38, 5.23, 14.04], [3.4, 7.68, 15.25], [1.39, 9.5, 15.25], [2.38, 6.13, 15.67], [4.72, 8.59, 16.51], [3.57, 5.39, 16.78], [1.18, 6.88, 16.78], [1.2, 9.33, 18.15], [3.59, 7.84, 18.15], [0.05, 6.13, 18.43], [2.39, 8.59, 19.26], [1.37, 7.04, 19.69], [3.38, 5.23, 19.69], [3.4, 7.68, 20.9], [1.39, 9.5, 20.9], [2.38, 6.13, 21.32], [4.72, 8.59, 22.16], [3.57, 5.39, 22.43], [1.18, 6.88, 22.43], [1.19, 9.32, 23.8], [3.57, 7.79, 23.79], [0.05, 6.13, 24.06], [2.38, 8.52, 24.88], [1.31, 7.07, 25.46], [3.44, 5.21, 25.45], [3.39, 7.66, 26.53], [1.32, 9.58, 26.46], [2.38, 6.14, 27.04], [4.69, 8.63, 27.58], [3.25, 4.68, 28.49], [1.52, 7.6, 28.5], [0.03, 2.88, 41.2], [2.38, 4.51, 41.01], [2.36, 2.88, 38.97], [0.05, 4.51, 38.93], [0.03, 2.88, 36.67], [2.37, 4.51, 36.67], [2.35, 2.87, 34.42], [4.69, 4.5, 34.46], [4.68, 2.86, 32.13], [2.36, 4.5, 32.2], [2.31, 3.01, 29.84], [0.09, 4.58, 30.15], [0.06, 6.15, 41.2], [2.4, 7.78, 41.01], [2.39, 6.15, 38.97], [0.07, 7.78, 38.93], [0.06, 6.15, 36.67], [2.4, 7.79, 36.67], [2.39, 6.15, 34.45], [0.08, 7.79, 34.45], [0.06, 6.14, 32.23], [2.42, 7.79, 32.2], [2.39, 6.14, 29.8], [4.69, 7.71, 30.15], [0.08, 9.42, 41.2], [2.35, 1.24, 41.01], [2.41, 9.42, 38.97], [0.02, 1.24, 38.93], [0.08, 9.42, 36.67], [2.35, 1.24, 36.67], [2.42, 9.42, 34.41], [0.02, 1.24, 34.42], [0.1, 9.43, 32.13], [2.35, 1.24, 32.08], [2.47, 9.27, 29.84], [0.02, 1.25, 29.99]], "relaxed_positions_A": [[1.24, 4.58, 6.8], [3.47, 2.8, 6.81], [4.66, 1.23, 7.35], [2.35, 3.69, 7.87], [1.31, 2.19, 8.39], [3.35, 0.27, 8.39], [3.37, 2.74, 9.57], [1.34, 4.63, 9.57], [2.34, 1.23, 10.04], [4.69, 3.68, 10.83], [3.53, 0.48, 11.14], [1.15, 1.98, 11.14], [1.16, 4.43, 12.5], [3.55, 2.94, 12.5], [0.01, 1.23, 12.78], [2.36, 3.68, 13.61], [1.33, 2.14, 14.04], [3.35, 0.32, 14.04], [3.36, 2.77, 15.25], [1.35, 4.59, 15.25], [2.34, 1.23, 15.67], [4.69, 3.68, 16.51], [3.53, 0.48, 16.78], [1.14, 1.97, 16.78], [1.16, 4.43, 18.15], [3.55, 2.94, 18.15], [0.01, 1.23, 18.43], [2.36, 3.68, 19.26], [1.33, 2.14, 19.69], [3.35, 0.32, 19.69], [3.36, 2.77, 20.9], [1.35, 4.59, 20.9], [2.34, 1.23, 21.32], [4.69, 3.68, 22.16], [3.53, 0.48, 22.43], [1.14, 1.97, 22.43], [1.19, 4.47, 23.78], [3.56, 2.96, 23.8], [0.01, 1.23, 24.07], [2.39, 3.75, 24.9], [1.32, 2.21, 25.33], [3.36, 0.25, 25.33], [3.45, 2.7, 26.48], [1.36, 4.63, 26.54], [2.34, 1.23, 26.82], [0.08, 3.65, 27.6], [3.37, 0.38, 28.18], [1.32, 2.07, 28.18], [1.27, 9.49, 6.8], [3.5, 7.7, 6.81], [4.7, 6.14, 7.35], [2.39, 8.59, 7.87], [1.35, 7.1, 8.39], [3.39, 5.18, 8.39], [3.41, 7.65, 9.57], [1.37, 9.54, 9.57], [2.38, 6.14, 10.04], [4.72, 8.59, 10.83], [3.56, 5.38, 11.14], [1.18, 6.89, 11.14], [1.2, 9.33, 12.5], [3.59, 7.84, 12.5], [0.05, 6.13, 12.78], [2.39, 8.59, 13.61], [1.37, 7.04, 14.04], [3.38, 5.23, 14.04], [3.4, 7.68, 15.25], [1.39, 9.5, 15.25], [2.38, 6.13, 15.67], [4.72, 8.59, 16.51], [3.57, 5.39, 16.78], [1.18, 6.88, 16.78], [1.2, 9.33, 18.15], [3.59, 7.84, 18.15], [0.05, 6.13, 18.43], [2.39, 8.59, 19.26], [1.37, 7.04, 19.69], [3.38, 5.23, 19.69], [3.4, 7.68, 20.9], [1.39, 9.5, 20.9], [2.38, 6.13, 21.32], [4.72, 8.59, 22.16], [3.57, 5.39, 22.43], [1.18, 6.88, 22.43], [1.19, 9.31, 23.8], [3.56, 7.8, 23.78], [0.05, 6.14, 24.12], [2.37, 8.52, 24.9], [1.31, 7.07, 25.46], [3.44, 5.21, 25.45], [3.39, 7.64, 26.54], [1.31, 9.57, 26.48], [2.38, 6.14, 27.11], [4.68, 8.62, 27.6], [3.25, 4.68, 28.53], [1.52, 7.6, 28.53], [0.03, 2.87, 41.18], [2.37, 4.51, 40.99], [2.36, 2.87, 38.95], [0.04, 4.51, 38.92], [0.03, 2.87, 36.66], [2.37, 4.51, 36.66], [2.35, 2.87, 34.4], [4.69, 4.49, 34.46], [4.67, 2.86, 32.13], [2.36, 4.5, 32.23], [2.29, 3.04, 29.85], [0.14, 4.58, 30.15], [0.06, 6.14, 41.18], [2.4, 7.78, 40.99], [2.39, 6.14, 38.95], [0.07, 7.78, 38.92], [0.06, 6.14, 36.66], [2.4, 7.78, 36.66], [2.38, 6.14, 34.44], [0.08, 7.79, 34.46], [0.06, 6.14, 32.24], [2.41, 7.79, 32.23], [2.38, 6.14, 29.89], [4.63, 7.7, 30.15], [0.08, 9.41, 41.18], [2.35, 1.23, 40.99], [2.41, 9.41, 38.95], [0.02, 1.23, 38.92], [0.08, 9.41, 36.66], [2.35, 1.24, 36.66], [2.42, 9.42, 34.4], [0.02, 1.24, 34.42], [0.1, 9.42, 32.13], [2.35, 1.23, 32.1], [2.48, 9.24, 29.85], [0.02, 1.24, 29.98]], "largest_force_eV_per_A": 0.039}, "run_times": ["structure search with the learned potential PET-MAD and D3 (132 atoms): 318 s on 16 vCPUs (AMD EPYC).", "r²SCAN+rVV10 potentials and edges of a bulk crystal in our DFT code (12 atoms): 5 s on 16 vCPUs (AMD EPYC).", "HSE06 band edges of a bulk crystal in our DFT code (12 atoms): 13 s on 16 vCPUs (AMD EPYC).", "r²SCAN+rVV10 relaxation of a slab in our DFT code, 3 runs (36 to 132 atoms): 65 to 457 s each on 16 vCPUs (Intel Xeon).", "r²SCAN+rVV10 single point of a slab in our DFT code, 3 runs (36 to 132 atoms): 121 to 1,366 s each on 16 vCPUs (Intel Xeon)."]}